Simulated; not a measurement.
{"series": "On SnF₄(001), one Sn atom takes one N₂H₄ after another", "what_changes": "their number", "about": "These values are gathered from the members' own records, and the series may have further members that aren't given here. A pair of members is compared in the methods that have both. The methods disagree on it if two put it in opposite orders, each by more than any stated margin, and it's otherwise too close to tell if one is within that margin. Signs are counted likewise. A percentage is null where the mean size is within the margin. Agreement between methods doesn't show that they're right.", "quantities": [{"quantity": "the energy to take up the last ligand, in eV", "methods_and_checks": ["A model of a step in thermal atomic layer etching. Materials and reagents are varied systematically, so this pair needn't be a known or workable etch. Each value is the energy of its equation's right side less the left, so a large positive one is a very unfavourable step. What isn't in square brackets is a gas. Each gas is the one written molecule, though some would condense or form dimers, as those of Al and Ga do strongly. Plane-wave PAW DFT, with no zero-point terms. Learned potentials proposed the structures, r²SCAN+rVV10 converged them, and any other method is a single point on those. RPBE has no dispersion term, so can put a state that dispersion binds, as it does a large adsorbed molecule, far too high. This sort of step hasn't been checked against measurements on surfaces. With two or more ligands on the atom, one search alone can miss a far lower form. "], "members": [{"member": "1", "note": "[surface] + N₂H₄ → [Sn with 1 N₂H₄].", "r²SCAN+rVV10": -1.76, "HSE06-D3(BJ)": -1.5, "rev-vdW-DF2": -1.9, "RPBE": -1.44, "ωB97M-V": -1.62}, {"member": "2", "note": "[Sn with 1 N₂H₄] + N₂H₄ → [Sn with 2 N₂H₄].", "r²SCAN+rVV10": -1.31, "HSE06-D3(BJ)": -1.27, "rev-vdW-DF2": -1.25, "RPBE": -0.57, "ωB97M-V": -1.2}], "agreement": {"margin": 0.03, "all methods but RPBE": {"on_each_member's_sign": {"agree": 2, "disagree": 0}, "on_each_pair's_order": {"agree": 1, "disagree": 0}}, "all methods": {"on_each_member's_sign": {"agree": 2, "disagree": 0}, "on_each_pair's_order": {"agree": 1, "disagree": 0}}, "HSE06-D3(BJ) against r²SCAN+rVV10": {"on_each_member's_sign": {"agree": 2, "disagree": 0}, "on_each_pair's_order": {"agree": 1, "disagree": 0}, "mean_difference": 0.15, "mean_absolute_difference_as_percent_of_the_mean_size": 9.8, "mean_absolute_difference_in_changes_between_members_as_percent_of_their_mean_size": 48.9}, "rev-vdW-DF2 against r²SCAN+rVV10": {"on_each_member's_sign": {"agree": 2, "disagree": 0}, "on_each_pair's_order": {"agree": 1, "disagree": 0}, "mean_difference": -0.04, "mean_absolute_difference_as_percent_of_the_mean_size": 6.5, "mean_absolute_difference_in_changes_between_members_as_percent_of_their_mean_size": 44.4}, "ωB97M-V against r²SCAN+rVV10": {"on_each_member's_sign": {"agree": 2, "disagree": 0}, "on_each_pair's_order": {"agree": 1, "disagree": 0}, "mean_difference": 0.125, "mean_absolute_difference_as_percent_of_the_mean_size": 8.1, "mean_absolute_difference_in_changes_between_members_as_percent_of_their_mean_size": 6.7}, "RPBE against r²SCAN+rVV10": {"on_each_member's_sign": {"agree": 2, "disagree": 0}, "on_each_pair's_order": {"agree": 1, "disagree": 0}, "mean_difference": 0.53, "mean_absolute_difference_as_percent_of_the_mean_size": 34.5, "mean_absolute_difference_in_changes_between_members_as_percent_of_their_mean_size": 93.3}}}, {"quantity": "the energy for the atom to leave with its ligands, in eV", "methods_and_checks": ["A model of a step in thermal atomic layer etching. Materials and reagents are varied systematically, so this pair needn't be a known or workable etch. Each value is the energy of its equation's right side less the left, so a large positive one is a very unfavourable step. What isn't in square brackets is a gas. Each gas is the one written molecule, though some would condense or form dimers, as those of Al and Ga do strongly. Plane-wave PAW DFT, with no zero-point terms. Learned potentials proposed the structures, r²SCAN+rVV10 converged them, and any other method is a single point on those. RPBE has no dispersion term, so can put a state that dispersion binds, as it does a large adsorbed molecule, far too high. This sort of step hasn't been checked against measurements on surfaces. With two or more ligands on the atom, one search alone can miss a far lower form. "], "members": [{"member": "1", "note": "[Sn with 1 N₂H₄] → [vacancy] + SnF₄(N₂H₄).", "r²SCAN+rVV10": 4.85, "HSE06-D3(BJ)": 4.24, "rev-vdW-DF2": 3.89, "RPBE": 1.97, "ωB97M-V": 4.58}, {"member": "2", "note": "[Sn with 2 N₂H₄] → [vacancy] + SnF₄(N₂H₄)₂.", "r²SCAN+rVV10": 4.77, "HSE06-D3(BJ)": 4.25, "rev-vdW-DF2": 3.93, "RPBE": 1.76, "ωB97M-V": 4.46}], "agreement": {"margin": 0.03, "all methods but RPBE": {"on_each_member's_sign": {"agree": 2, "disagree": 0}, "on_each_pair's_order": {"agree": 0, "disagree": 1}}, "all methods": {"on_each_member's_sign": {"agree": 2, "disagree": 0}, "on_each_pair's_order": {"agree": 0, "disagree": 1}}, "HSE06-D3(BJ) against r²SCAN+rVV10": {"on_each_member's_sign": {"agree": 2, "disagree": 0}, "on_each_pair's_order": {"agree": 0, "disagree": 0, "too_close_to_tell": 1}, "mean_difference": -0.565, "mean_absolute_difference_as_percent_of_the_mean_size": 11.7, "mean_absolute_difference_in_changes_between_members_as_percent_of_their_mean_size": 112.5}, "rev-vdW-DF2 against r²SCAN+rVV10": {"on_each_member's_sign": {"agree": 2, "disagree": 0}, "on_each_pair's_order": {"agree": 0, "disagree": 1}, "mean_difference": -0.9, "mean_absolute_difference_as_percent_of_the_mean_size": 18.7, "mean_absolute_difference_in_changes_between_members_as_percent_of_their_mean_size": 150.0}, "ωB97M-V against r²SCAN+rVV10": {"on_each_member's_sign": {"agree": 2, "disagree": 0}, "on_each_pair's_order": {"agree": 1, "disagree": 0}, "mean_difference": -0.29, "mean_absolute_difference_as_percent_of_the_mean_size": 6.0, "mean_absolute_difference_in_changes_between_members_as_percent_of_their_mean_size": 50.0}, "RPBE against r²SCAN+rVV10": {"on_each_member's_sign": {"agree": 2, "disagree": 0}, "on_each_pair's_order": {"agree": 1, "disagree": 0}, "mean_difference": -2.94, "mean_absolute_difference_as_percent_of_the_mean_size": 61.2, "mean_absolute_difference_in_changes_between_members_as_percent_of_their_mean_size": 162.5}}}, {"quantity": "the energy of the whole removal from this site, in eV", "methods_and_checks": ["A model of a step in thermal atomic layer etching. Materials and reagents are varied systematically, so this pair needn't be a known or workable etch. Each value is the energy of its equation's right side less the left, so a large positive one is a very unfavourable step. What isn't in square brackets is a gas. Each gas is the one written molecule, though some would condense or form dimers, as those of Al and Ga do strongly. Plane-wave PAW DFT, with no zero-point terms. Learned potentials proposed the structures, r²SCAN+rVV10 converged them, and any other method is a single point on those. RPBE has no dispersion term, so can put a state that dispersion binds, as it does a large adsorbed molecule, far too high. This sort of step hasn't been checked against measurements on surfaces. With two or more ligands on the atom, one search alone can miss a far lower form. "], "members": [{"member": "1", "note": "[surface] + N₂H₄ → [vacancy] + SnF₄(N₂H₄).", "r²SCAN+rVV10": 3.09, "HSE06-D3(BJ)": 2.74, "rev-vdW-DF2": 1.99, "RPBE": 0.53, "ωB97M-V": 2.96}, {"member": "2", "note": "[surface] + 2 N₂H₄ → [vacancy] + SnF₄(N₂H₄)₂.", "r²SCAN+rVV10": 1.7, "HSE06-D3(BJ)": 1.48, "rev-vdW-DF2": 0.78, "RPBE": -0.25, "ωB97M-V": 1.64}], "agreement": {"margin": 0.03, "all methods but RPBE": {"on_each_member's_sign": {"agree": 2, "disagree": 0}, "on_each_pair's_order": {"agree": 1, "disagree": 0}}, "all methods": {"on_each_member's_sign": {"agree": 1, "disagree": 1}, "on_each_pair's_order": {"agree": 1, "disagree": 0}}, "HSE06-D3(BJ) against r²SCAN+rVV10": {"on_each_member's_sign": {"agree": 2, "disagree": 0}, "on_each_pair's_order": {"agree": 1, "disagree": 0}, "mean_difference": -0.285, "mean_absolute_difference_as_percent_of_the_mean_size": 11.9, "mean_absolute_difference_in_changes_between_members_as_percent_of_their_mean_size": 9.4}, "rev-vdW-DF2 against r²SCAN+rVV10": {"on_each_member's_sign": {"agree": 2, "disagree": 0}, "on_each_pair's_order": {"agree": 1, "disagree": 0}, "mean_difference": -1.01, "mean_absolute_difference_as_percent_of_the_mean_size": 42.2, "mean_absolute_difference_in_changes_between_members_as_percent_of_their_mean_size": 12.9}, "ωB97M-V against r²SCAN+rVV10": {"on_each_member's_sign": {"agree": 2, "disagree": 0}, "on_each_pair's_order": {"agree": 1, "disagree": 0}, "mean_difference": -0.095, "mean_absolute_difference_as_percent_of_the_mean_size": 4.0, "mean_absolute_difference_in_changes_between_members_as_percent_of_their_mean_size": 5.0}, "RPBE against r²SCAN+rVV10": {"on_each_member's_sign": {"agree": 1, "disagree": 1}, "on_each_pair's_order": {"agree": 1, "disagree": 0}, "mean_difference": -2.25, "mean_absolute_difference_as_percent_of_the_mean_size": 94.2, "mean_absolute_difference_in_changes_between_members_as_percent_of_their_mean_size": 43.9}}}, {"quantity": "the energy of the whole removal from the bulk crystal, in eV", "methods_and_checks": ["A model of a step in thermal atomic layer etching. Materials and reagents are varied systematically, so this pair needn't be a known or workable etch. Each value is the energy of its equation's right side less the left, so a large positive one is a very unfavourable step. What isn't in square brackets is a gas. Each gas is the one written molecule, though some would condense or form dimers, as those of Al and Ga do strongly. Plane-wave PAW DFT, with no zero-point terms. Learned potentials proposed the structures, r²SCAN+rVV10 converged them, and any other method is a single point on those. RPBE has no dispersion term, so can put a state that dispersion binds, as it does a large adsorbed molecule, far too high. This sort of step hasn't been checked against measurements on surfaces. With two or more ligands on the atom, one search alone can miss a far lower form. "], "members": [{"member": "1", "note": "[Sn's share of the crystal] + N₂H₄ → SnF₄(N₂H₄).", "r²SCAN+rVV10": 0.65, "HSE06-D3(BJ)": 0.44, "rev-vdW-DF2": 0.18, "RPBE": -0.65, "ωB97M-V": 0.62}, {"member": "2", "note": "[Sn's share of the crystal] + 2 N₂H₄ → SnF₄(N₂H₄)₂.", "r²SCAN+rVV10": -0.73, "HSE06-D3(BJ)": -0.81, "rev-vdW-DF2": -1.03, "RPBE": -1.43, "ωB97M-V": -0.69}], "agreement": {"margin": 0.03, "all methods but RPBE": {"on_each_member's_sign": {"agree": 2, "disagree": 0}, "on_each_pair's_order": {"agree": 1, "disagree": 0}}, "all methods": {"on_each_member's_sign": {"agree": 1, "disagree": 1}, "on_each_pair's_order": {"agree": 1, "disagree": 0}}, "HSE06-D3(BJ) against r²SCAN+rVV10": {"on_each_member's_sign": {"agree": 2, "disagree": 0}, "on_each_pair's_order": {"agree": 1, "disagree": 0}, "mean_difference": -0.145, "mean_absolute_difference_as_percent_of_the_mean_size": 21.0, "mean_absolute_difference_in_changes_between_members_as_percent_of_their_mean_size": 9.4}, "rev-vdW-DF2 against r²SCAN+rVV10": {"on_each_member's_sign": {"agree": 2, "disagree": 0}, "on_each_pair's_order": {"agree": 1, "disagree": 0}, "mean_difference": -0.385, "mean_absolute_difference_as_percent_of_the_mean_size": 55.8, "mean_absolute_difference_in_changes_between_members_as_percent_of_their_mean_size": 12.3}, "ωB97M-V against r²SCAN+rVV10": {"on_each_member's_sign": {"agree": 2, "disagree": 0}, "on_each_pair's_order": {"agree": 1, "disagree": 0}, "mean_difference": 0.005, "mean_absolute_difference_as_percent_of_the_mean_size": 5.1, "mean_absolute_difference_in_changes_between_members_as_percent_of_their_mean_size": 5.1}, "RPBE against r²SCAN+rVV10": {"on_each_member's_sign": {"agree": 1, "disagree": 1}, "on_each_pair's_order": {"agree": 1, "disagree": 0}, "mean_difference": -1.0, "mean_absolute_difference_as_percent_of_the_mean_size": 144.9, "mean_absolute_difference_in_changes_between_members_as_percent_of_their_mean_size": 43.5}}}]}